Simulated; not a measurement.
{"series": "On chlorides, heavier halides and chlorinated surfaces, a metal atom takes 1 PF₃", "what_changes": "the surface", "about": "These values are gathered from the members' own records, and the series may have further members that aren't given here. A pair of members is compared in the methods that have both. The methods disagree on it if two put it in opposite orders, each by more than any stated margin, and it's otherwise too close to tell if one is within that margin. Signs are counted likewise. A percentage is null where the mean size is within the margin. Agreement between methods doesn't show that they're right.", "quantities": [{"quantity": "the energy to take up the last ligand, in eV", "methods_and_checks": ["A model of a step in thermal atomic layer etching. Materials and reagents are varied systematically, so this pair needn't be a known or workable etch. Each value is the energy of its equation's right side less the left, so a large positive one is a very unfavourable step. What isn't in square brackets is a gas. Each gas is the one written molecule, though some would condense or form dimers, as those of Al and Ga do strongly. Plane-wave PAW DFT, with no zero-point terms. Learned potentials proposed the structures, r²SCAN+rVV10 converged them, and any other method is a single point on those. RPBE has no dispersion term, so can put a state that dispersion binds, as it does a large adsorbed molecule, far too high. This sort of step hasn't been checked against measurements on surfaces. With two or more ligands on the atom, one search alone can miss a far lower form. "], "members": [{"member": "CuCl₂(001)", "note": "[surface] + PF₃ → [Cu with 1 PF₃]. In r²SCAN+rVV10 the last PF₃'s uptake costs energy. Only forms that hold it on this Cu atom were counted, so that state may be a forced one, whose energy includes the cost of opening the site, or a lower form was missed. RPBE and rev-vdW-DF2 are less sure here.", "r²SCAN+rVV10": 0.34, "HSE06-D3(BJ)": 0.52, "rev-vdW-DF2": 0.41, "RPBE": 0.81}, {"member": "LaCl₃(10-10)", "note": "[surface] + PF₃ → [La with 1 PF₃].", "r²SCAN+rVV10": -0.55, "HSE06-D3(BJ)": -0.56, "rev-vdW-DF2": -0.4, "RPBE": 0.08, "ωB97M-V": -0.5}, {"member": "MgCl₂(10-14)", "note": "[surface] + PF₃ → [Mg with 1 PF₃].", "r²SCAN+rVV10": -0.43, "HSE06-D3(BJ)": -0.44, "rev-vdW-DF2": -0.29, "RPBE": 0.08, "ωB97M-V": -0.37}, {"member": "MnCl₂(10-14)", "note": "[surface] + PF₃ → [Mn with 1 PF₃].", "r²SCAN+rVV10": -0.47, "HSE06-D3(BJ)": -0.45, "rev-vdW-DF2": -0.32, "RPBE": 0.09, "ωB97M-V": -0.39}, {"member": "NiCl₂(10-14)", "note": "[surface] + PF₃ → [Ni with 1 PF₃].", "r²SCAN+rVV10": -0.83, "HSE06-D3(BJ)": -0.65, "rev-vdW-DF2": -0.69, "RPBE": -0.14, "ωB97M-V": -0.57}, {"member": "chlorinated monoclinic HfO₂(-111), with 9.2 Cl per nm²", "note": "One of its states wasn't found as a sound minimum, though it may have one."}], "agreement": {"margin": 0.03, "all methods but RPBE": {"on_each_member's_sign": {"agree": 5, "disagree": 0}, "on_each_pair's_order": {"agree": 9, "disagree": 0, "too_close_to_tell": 1}}, "all methods": {"on_each_member's_sign": {"agree": 2, "disagree": 3}, "on_each_pair's_order": {"agree": 7, "disagree": 0, "too_close_to_tell": 3}}, "HSE06-D3(BJ) against r²SCAN+rVV10": {"on_each_member's_sign": {"agree": 5, "disagree": 0}, "on_each_pair's_order": {"agree": 9, "disagree": 0, "too_close_to_tell": 1}, "mean_difference": 0.072, "mean_absolute_difference_as_percent_of_the_mean_size": 15.3, "mean_absolute_difference_in_changes_between_members_as_percent_of_their_mean_size": 23.2}, "rev-vdW-DF2 against r²SCAN+rVV10": {"on_each_member's_sign": {"agree": 5, "disagree": 0}, "on_each_pair's_order": {"agree": 9, "disagree": 0, "too_close_to_tell": 1}, "mean_difference": 0.13, "mean_absolute_difference_as_percent_of_the_mean_size": 24.8, "mean_absolute_difference_in_changes_between_members_as_percent_of_their_mean_size": 6.9}, "ωB97M-V against r²SCAN+rVV10": {"on_each_member's_sign": {"agree": 4, "disagree": 0}, "on_each_pair's_order": {"agree": 5, "disagree": 0, "too_close_to_tell": 1}, "mean_difference": 0.113, "mean_absolute_difference_as_percent_of_the_mean_size": 19.7, "mean_absolute_difference_in_changes_between_members_as_percent_of_their_mean_size": 50.8}, "RPBE against r²SCAN+rVV10": {"on_each_member's_sign": {"agree": 2, "disagree": 3}, "on_each_pair's_order": {"agree": 7, "disagree": 0, "too_close_to_tell": 3}, "mean_difference": 0.572, "mean_absolute_difference_as_percent_of_the_mean_size": 109.2, "mean_absolute_difference_in_changes_between_members_as_percent_of_their_mean_size": 22.8}}}, {"quantity": "the energy for the atom to leave with its ligands, in eV", "methods_and_checks": ["A model of a step in thermal atomic layer etching. Materials and reagents are varied systematically, so this pair needn't be a known or workable etch. Each value is the energy of its equation's right side less the left, so a large positive one is a very unfavourable step. What isn't in square brackets is a gas. Each gas is the one written molecule, though some would condense or form dimers, as those of Al and Ga do strongly. Plane-wave PAW DFT, with no zero-point terms. Learned potentials proposed the structures, r²SCAN+rVV10 converged them, and any other method is a single point on those. RPBE has no dispersion term, so can put a state that dispersion binds, as it does a large adsorbed molecule, far too high. This sort of step hasn't been checked against measurements on surfaces. With two or more ligands on the atom, one search alone can miss a far lower form. "], "members": [{"member": "CuCl₂(001)", "note": "[Cu with 1 PF₃] → [vacancy] + CuCl₂(PF₃). In r²SCAN+rVV10 the last PF₃'s uptake costs energy. Only forms that hold it on this Cu atom were counted, so that state may be a forced one, whose energy includes the cost of opening the site, or a lower form was missed. HSE06-D3(BJ), RPBE and rev-vdW-DF2 are less sure here.", "r²SCAN+rVV10": 2.36, "HSE06-D3(BJ)": 2.47, "rev-vdW-DF2": 1.85}, {"member": "LaCl₃(10-10)", "note": "[La with 1 PF₃] → [vacancy] + LaCl₃(PF₃).", "r²SCAN+rVV10": 4.97, "HSE06-D3(BJ)": 5.19, "rev-vdW-DF2": 4.51, "RPBE": 2.04, "ωB97M-V": 5.54}, {"member": "MgCl₂(10-14)", "note": "[Mg with 1 PF₃] → [vacancy] + MgCl₂(PF₃).", "r²SCAN+rVV10": 3.44, "HSE06-D3(BJ)": 3.58, "rev-vdW-DF2": 3.13, "RPBE": 1.81, "ωB97M-V": 3.52}, {"member": "MnCl₂(10-14)", "note": "[Mn with 1 PF₃] → [vacancy] + MnCl₂(PF₃).", "r²SCAN+rVV10": 2.92, "HSE06-D3(BJ)": 3.15, "rev-vdW-DF2": 2.39, "RPBE": 0.93, "ωB97M-V": 3.22}, {"member": "NiCl₂(10-14)", "note": "[Ni with 1 PF₃] → [vacancy] + NiCl₂(PF₃). In r²SCAN+rVV10 another spin of NiCl₂(PF₃) lies within 0.3 eV, which the other methods didn't calculate and may prefer. rev-vdW-DF2 is less sure here.", "r²SCAN+rVV10": 3.43, "HSE06-D3(BJ)": 3.38, "rev-vdW-DF2": 2.81, "RPBE": 1.15, "ωB97M-V": 3.58}, {"member": "chlorinated monoclinic HfO₂(-111), with 9.2 Cl per nm²", "note": "One of its states wasn't found as a sound minimum, though it may have one."}]}, {"quantity": "the energy of the whole removal from this site, in eV", "methods_and_checks": ["A model of a step in thermal atomic layer etching. Materials and reagents are varied systematically, so this pair needn't be a known or workable etch. Each value is the energy of its equation's right side less the left, so a large positive one is a very unfavourable step. What isn't in square brackets is a gas. Each gas is the one written molecule, though some would condense or form dimers, as those of Al and Ga do strongly. Plane-wave PAW DFT, with no zero-point terms. Learned potentials proposed the structures, r²SCAN+rVV10 converged them, and any other method is a single point on those. RPBE has no dispersion term, so can put a state that dispersion binds, as it does a large adsorbed molecule, far too high. This sort of step hasn't been checked against measurements on surfaces. With two or more ligands on the atom, one search alone can miss a far lower form. "], "members": [{"member": "CuCl₂(001)", "note": "[surface] + PF₃ → [vacancy] + CuCl₂(PF₃). HSE06-D3(BJ), RPBE and rev-vdW-DF2 are less sure here.", "r²SCAN+rVV10": 2.7, "HSE06-D3(BJ)": 3.0, "rev-vdW-DF2": 2.26, "RPBE": 0.96}, {"member": "LaCl₃(10-10)", "note": "[surface] + PF₃ → [vacancy] + LaCl₃(PF₃).", "r²SCAN+rVV10": 4.42, "HSE06-D3(BJ)": 4.63, "rev-vdW-DF2": 4.11, "RPBE": 2.12, "ωB97M-V": 5.03}, {"member": "MgCl₂(10-14)", "note": "[surface] + PF₃ → [vacancy] + MgCl₂(PF₃).", "r²SCAN+rVV10": 3.01, "HSE06-D3(BJ)": 3.14, "rev-vdW-DF2": 2.84, "RPBE": 1.9, "ωB97M-V": 3.15}, {"member": "MnCl₂(10-14)", "note": "[surface] + PF₃ → [vacancy] + MnCl₂(PF₃).", "r²SCAN+rVV10": 2.45, "HSE06-D3(BJ)": 2.71, "rev-vdW-DF2": 2.07, "RPBE": 1.02, "ωB97M-V": 2.83}, {"member": "NiCl₂(10-14)", "note": "[surface] + PF₃ → [vacancy] + NiCl₂(PF₃). In r²SCAN+rVV10 another spin of NiCl₂(PF₃) lies within 0.3 eV, which the other methods didn't calculate and may prefer. rev-vdW-DF2 is less sure here.", "r²SCAN+rVV10": 2.61, "HSE06-D3(BJ)": 2.72, "rev-vdW-DF2": 2.12, "RPBE": 1.01, "ωB97M-V": 3.01}, {"member": "chlorinated monoclinic HfO₂(-111), with 9.2 Cl per nm²", "note": "[surface] + PF₃ → [vacancy] + HfCl₄(PF₃). It starts from a rebuilt surface, 0.76 eV below the prepared one in r²SCAN+rVV10, in which the Hf atom has already come out onto the surface, 3.2 Å from its site, and has 5 Cl and 1 O as neighbours. Some O and Cl have also changed sites. Around the vacancy, 1 of the surface's own O has changed site. That state's energy includes this, on which the methods can differ much. Its own record lists a doubt.", "r²SCAN+rVV10": 1.94, "HSE06-D3(BJ)": 2.23, "rev-vdW-DF2": 1.67, "ωB97M-V": 2.3}]}, {"quantity": "the energy of the whole removal from the bulk crystal, in eV", "methods_and_checks": ["A model of a step in thermal atomic layer etching. Materials and reagents are varied systematically, so this pair needn't be a known or workable etch. Each value is the energy of its equation's right side less the left, so a large positive one is a very unfavourable step. What isn't in square brackets is a gas. Each gas is the one written molecule, though some would condense or form dimers, as those of Al and Ga do strongly. Plane-wave PAW DFT, with no zero-point terms. Learned potentials proposed the structures, r²SCAN+rVV10 converged them, and any other method is a single point on those. RPBE has no dispersion term, so can put a state that dispersion binds, as it does a large adsorbed molecule, far too high. This sort of step hasn't been checked against measurements on surfaces. With two or more ligands on the atom, one search alone can miss a far lower form. "], "members": [{"member": "CuCl₂(001)", "note": "[Cu's share of the crystal] + PF₃ → CuCl₂(PF₃). It doesn't depend on the face.", "r²SCAN+rVV10": 1.15, "HSE06-D3(BJ)": 1.4, "rev-vdW-DF2": 1.03, "RPBE": 0.24}, {"member": "LaCl₃(10-10)", "note": "[La's share of the crystal] + PF₃ → LaCl₃(PF₃). It doesn't depend on the face.", "r²SCAN+rVV10": 2.98, "HSE06-D3(BJ)": 3.18, "rev-vdW-DF2": 2.79, "RPBE": 1.4, "ωB97M-V": 3.39}, {"member": "MgCl₂(10-14)", "note": "[Mg's share of the crystal] + PF₃ → MgCl₂(PF₃). It doesn't depend on the face.", "r²SCAN+rVV10": 2.33, "HSE06-D3(BJ)": 2.44, "rev-vdW-DF2": 2.19, "RPBE": 1.44, "ωB97M-V": 2.46}, {"member": "MnCl₂(10-14)", "note": "[Mn's share of the crystal] + PF₃ → MnCl₂(PF₃). It doesn't depend on the face.", "r²SCAN+rVV10": 1.93, "HSE06-D3(BJ)": 2.1, "rev-vdW-DF2": 1.66, "RPBE": 0.81, "ωB97M-V": 2.21}, {"member": "NiCl₂(10-14)", "note": "[Ni's share of the crystal] + PF₃ → NiCl₂(PF₃). In r²SCAN+rVV10 another spin of NiCl₂(PF₃) lies within 0.3 eV, which the other methods didn't calculate and may prefer. It doesn't depend on the face. rev-vdW-DF2 is less sure here.", "r²SCAN+rVV10": 1.8, "HSE06-D3(BJ)": 1.98, "rev-vdW-DF2": 1.4, "RPBE": 0.51, "ωB97M-V": 2.17}], "agreement": {"margin": 0.03, "all methods but RPBE": {"on_each_member's_sign": {"agree": 5, "disagree": 0}, "on_each_pair's_order": {"agree": 10, "disagree": 0}}, "all methods": {"on_each_member's_sign": {"agree": 5, "disagree": 0}, "on_each_pair's_order": {"agree": 9, "disagree": 1}}, "HSE06-D3(BJ) against r²SCAN+rVV10": {"on_each_member's_sign": {"agree": 5, "disagree": 0}, "on_each_pair's_order": {"agree": 10, "disagree": 0}, "mean_difference": 0.182, "mean_absolute_difference_as_percent_of_the_mean_size": 8.9, "mean_absolute_difference_in_changes_between_members_as_percent_of_their_mean_size": 7.4}, "rev-vdW-DF2 against r²SCAN+rVV10": {"on_each_member's_sign": {"agree": 5, "disagree": 0}, "on_each_pair's_order": {"agree": 10, "disagree": 0}, "mean_difference": -0.224, "mean_absolute_difference_as_percent_of_the_mean_size": 11.0, "mean_absolute_difference_in_changes_between_members_as_percent_of_their_mean_size": 16.5}, "ωB97M-V against r²SCAN+rVV10": {"on_each_member's_sign": {"agree": 4, "disagree": 0}, "on_each_pair's_order": {"agree": 6, "disagree": 0}, "mean_difference": 0.297, "mean_absolute_difference_as_percent_of_the_mean_size": 13.2, "mean_absolute_difference_in_changes_between_members_as_percent_of_their_mean_size": 23.6}, "RPBE against r²SCAN+rVV10": {"on_each_member's_sign": {"agree": 5, "disagree": 0}, "on_each_pair's_order": {"agree": 9, "disagree": 1}, "mean_difference": -1.16, "mean_absolute_difference_as_percent_of_the_mean_size": 56.8, "mean_absolute_difference_in_changes_between_members_as_percent_of_their_mean_size": 42.0}}}]}